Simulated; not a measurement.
{"series": "Pairs of B on a site of Si with a defect on a site of O in orthorhombic Si2N2O, at the charge -1", "what_changes": "the partner", "about": "These values are gathered from the members' own records, and the series may have further members that aren't given here. A pair of members is compared in the methods that have both. The methods disagree on it if two put it in opposite orders, each by more than any stated margin, and it's otherwise too close to tell if one is within that margin. Signs are counted likewise. A percentage is null where the mean size is within the margin. Agreement between methods doesn't show that they're right.", "quantities": [{"quantity": "the relaxation volume with the Fermi level tied to the valence band's edge, in Å³", "methods_and_checks": ["Plane-wave PAW DFT, from supercells' stresses, with each method on its own lattice. Against measurements, and as a share of their mean size, HSE06 missed the volumes of 12 dopants in Si, Ge, GaAs and diamond by 20% on average, the pressure shifts of 16 levels in Si, Ge, GaAs and InP by 19%, and the traceless dipoles of 6 defects in Si and diamond by 26%, with every clear sign right. Most of those levels' shifts are largely the band's own. No other host was checked, and so no oxide or nitride."], "members": [{"member": "N on a site of O", "HSE06": -4.1, "DD-r²SCAN": -3.5, "r²SCAN": -3.1}, {"member": "a vacancy of O", "HSE06": -3.5, "DD-r²SCAN": -3.1, "r²SCAN": -2.6}], "agreement": {"margin": 0.7, "all methods": {"on_each_member's_sign": {"agree": 2, "disagree": 0}, "on_each_pair's_order": {"agree": 0, "disagree": 0, "too_close_to_tell": 1}}, "DD-r²SCAN against HSE06": {"on_each_member's_sign": {"agree": 2, "disagree": 0}, "on_each_pair's_order": {"agree": 0, "disagree": 0, "too_close_to_tell": 1}, "mean_difference": 0.5, "mean_absolute_difference_as_percent_of_the_mean_size": 13.2, "mean_absolute_difference_in_changes_between_members_as_percent_of_their_mean_size": null}, "r²SCAN against HSE06": {"on_each_member's_sign": {"agree": 2, "disagree": 0}, "on_each_pair's_order": {"agree": 0, "disagree": 0, "too_close_to_tell": 1}, "mean_difference": 0.95, "mean_absolute_difference_as_percent_of_the_mean_size": 25.0, "mean_absolute_difference_in_changes_between_members_as_percent_of_their_mean_size": null}}}]}